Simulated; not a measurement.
{"formula": "CsEuTaS4", "space_group": "P2_1/m", "property": "effective masses", "method": {"name": "r²SCAN+rVV10 without spin–orbit coupling or phonons, as the bare bands' conductivity masses, averaged over each edge's carriers at 300 K", "program": "The DFT code and BoltzTraP2 26.3.1", "known_error": "We have no test on magnets or on bands as narrow as its holes', whose masses depend strongly on the functional, and whose real carriers often hop as small polarons."}, "notes": ["A carrier's mass is the harmonic mean over directions.", "The distance to the next band is the least at one k-point, among the states within 0.1 eV of the edge.", "A density-of-states mass is that of one band with both spins which would hold as many carriers.", "Spin–orbit coupling on its heavy atoms can change the masses markedly.", "The moments are held in their order, which a real crystal may have lost at 300 K. Another order, even of nearly the same energy, can halve or double a heavy mass.", "Values are capped at 50 mₑ. A heavier mass is only rough, and the interpolation's noise can make it far too light.", "r²SCAN+rVV10 puts europium's filled 4f states too high, so the holes here may be theirs where a real crystal's aren't.", "The remaining notes are on the crystal's structure and ground state.", "r²SCAN can make the volume of a compound of divalent Eu 5% too small.", "r²SCAN puts europium's filled 4f states too high, so the real gap may be much wider than r²SCAN's.", "With spin–orbit coupling a gap in r²SCAN+rVV10 is usually too narrow, so it needn't be nearer the real one than the gap without.", "r²SCAN+rVV10 can choose the wrong magnetic order, or give one to a crystal that really has none."], "caution": "Some of these results are doubtful; see the notes after them.", "structure": {"cell": {"a": 6.81, "b": 6.882, "c": 9.465, "beta": 108.49}, "sites": [["Cs", "2e", 0.2244, 0.25, 0.4364], ["Eu", "2e", 0.2724, 0.25, 0.9536], ["Ta", "2e", 0.7117, 0.25, 0.8276], ["S", "2e", 0.9115, 0.25, 0.6754], ["S", "2e", 0.9161, 0.25, 0.0679], ["S", "4f", 0.5081, 0.008, 0.2112]], "relaxed_in": "r²SCAN+rVV10", "starting_structure": "a guess, made by putting other elements into another crystal's structure, and relaxing or resizing it with learned potentials"}, "values": {"electron_mass_mₑ": 1.7, "electron_masses_by_direction_mₑ": {"along b": 0.77, "at 4° from c": 3.5, "at 4° from the normal to the bc plane": 5.8}, "electron_density_of_states_mass_mₑ": 2.3, "effective_density_of_conduction_states_at_300_K_per_cm3": 8.5e+19, "conduction_bottom_at": "Γ", "distance_to_the_next_conduction_band_of_its_spin_eV": 0.21, "distance_to_the_conduction_bottom_of_the_other_spin_eV": 0.05, "hole_mass_mₑ": "over 50", "hole_masses_by_direction_mₑ": {"along b": 44, "along a": "over 50", "normal to the ab plane": "over 50"}, "hole_density_of_states_mass_mₑ": 20, "effective_density_of_valence_states_at_300_K_per_cm3": 2.3e+21, "valence_top_at": "Γ", "distance_to_the_next_valence_band_of_its_spin_eV": 0.0, "distance_to_the_valence_top_of_the_other_spin_eV": 2.19}, "ground_state": {"method": "r²SCAN+rVV10", "program": "dft", "energy_above_hull_meV_per_atom": 21, "magnetic_order": "ferromagnetic", "kind_of_order_is_decided_in_this_method": false}, "notes_on_the_results": {"notes": ["Holes, whose edge lies at Γ: 43.6 mₑ along b, 110 along a and 3400 normal to the ab plane, with a harmonic mean of 93. Their density-of-states mass, that of one band with both spins which would hold as many carriers as all their valleys do, is 20.3 mₑ. At the edge's own wavevector, the next band of its spin lies 0.04 eV lower. Among the states within 0.1 eV of the edge, that vertical distance falls to zero. The other spin's edge lies about 2.19 eV lower.", "The gap of these bands, 0.65 eV, is well under HSE06's, 2.15, so their edges may be other states than the real ones, or have other shapes.", "The remaining notes are on the crystal's structure and ground state.", "The magnetic order is undecided, since the lowest states are too close to rank with confidence."]}, "run_times": {"this_property": ["r²SCAN+rVV10 single point with band energies, 5 runs (14 atoms, 120 k-points, spin-polarised): from 34 s (bands at 48 k-points) to 94 s (bands at 255 k-points) on 16 vCPUs (Intel Xeon), summing to 5.5 min.", "BoltzTraP2, band interpolation and Boltzmann transport (14 atoms, 21 bands, 436 irreducible k-points): 10 s on 4 vCPUs (AMD EPYC).", "Together these used 88 vCPU-minutes."]}}